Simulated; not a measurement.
{"material": "P6₃/mmc Sc₂O₂S(0001) on Fm-3m GeTe(100)", "family": "junctions of semiconductors and insulators", "design": {"substrate": "GeTe Fm-3m", "film": "Sc2O2S", "fit": 1}, "method": "One abrupt interface between two stoichiometric slabs in vacuum, at 0 K, with the film strained to the substrate. Indices are on the axes of each space group's standard setting. Each crystal was relaxed beforehand in r²SCAN+rVV10 in VASP. The learned potential PET-MAD ranked its faces and endings, and with D3 chose the arrangement, and but for magnetic metals and some other magnets set the film's thinning and inner displacements and each slab's far face, which DFT holds as they are. r²SCAN+rVV10 in our DFT code (PAW, 480 eV, dipole correction) relaxed up to 6 Å on each side of the interface, and the same atoms of each slab alone, for up to three pairs of endings. The values are those of the pair with the highest work of separation less the cost of its two cuts, which is the potential's less what the bare slabs gain in DFT. Band edges are those of the unstrained bulk crystals in HSE06, plus any spin–orbit shift from r²SCAN in VASP, lined up by the atoms' potentials in each slab's middle, and followed to the interface along any field there.", "check_against_measurements": {"summary": "The valence offsets were compared with published measurements on 103 pairs, whatever face was measured, and the conduction offsets on 40, many of them derived from measured gaps. They were 0.91 and 0.93 eV off (root mean square). Half of the valence offsets were within 0.38 eV, but 19 missed by over 1 eV, and the worst by 3.9 eV. Sorted afterwards, those with a face that is said to be made neutral by a partly filled plane, or with a warning of a field, did no better than predicting no change, and those with a gap of over 6 eV were about 1.2 eV off. The work and the dipole are unchecked. About a fifth of the library was added after this comparison: most of its magnets, ordered alloys and semimetals, every crystal of over 24 atoms, and those with Pr, Nd or a noble gas.", "properties": {"valence offset": {"bar": "missed, with a mean error in a change of 0.92 eV, against a bar of 0.35 and 1.76 for predicting no change", "least_change_taken_as_resolved": "0.95 eV"}, "conduction offset": {"bar": "missed, with a mean error in a change of 0.70 eV, against a bar of 0.35 and 1.42 for predicting no change", "least_change_taken_as_resolved": "0.95 eV"}}}, "known_limit": "Our DFT code often warns that a k-mesh, which is shifted off Γ, lacks the crystal's symmetry. For 107 bulk crystals with that warning, the HSE06 gaps were within 0.1 eV of VASP's. Its effect on the slabs is untested.", "warnings": ["Spin–orbit coupling may close or invert GeTe's gap, which these edges don't allow for, so they may be out by a few tenths of an eV.", "Nothing tests how far the two crystals would react in time, or whether this interface could be grown. Other faces, endings or oxygen contents can give very different values."], "substrate": {"formula": "GeTe", "space_group": "Fm-3m", "lattice_lengths_A": [5.945, 5.945, 5.945], "face": "(100)", "cells_in_the_ending": 1, "outer_planes_before_relaxing": "GeTe, GeTe at 3.0 Å", "on_the_relaxed_bare_face": "each element's outermost atom lies at a depth of 0.0 Å for Te and 0.2 Å for Ge", "hse06_gap_eV": 0.28, "r2scan_rvv10_gap_without_spin_orbit_coupling_eV": 0.12, "spin_orbit_coupling_included": true, "bare_ionisation_energy_eV": 4.32, "bare_electron_affinity_eV": 4.04}, "film": {"formula": "Sc2O2S", "space_group": "P6_3/mmc", "lattice_lengths_A": [3.527, 3.527, 12.538], "face": "(0001)", "cells_in_the_ending": 1, "outer_planes_before_relaxing": "O, Sc at 0.5 Å, S at 2.3 Å", "on_the_relaxed_bare_face": "each element's outermost atom lies at a depth of 0.0 Å for O, 0.6 Å for Sc and 2.4 Å for S", "note": "The lattice lengths are the unstrained crystal's, and the bare levels the strained film's.", "hse06_gap_eV": 3.24, "r2scan_rvv10_gap_without_spin_orbit_coupling_eV": 2.39, "spin_orbit_coupling_included": false, "bare_ionisation_energy_eV": 6.03, "bare_electron_affinity_eV": 2.79}, "fit": "5 cells of Sc₂O₂S(0001) on 3 of GeTe(100), with [1-100] along [001], in 53.0 Å² and 123 atoms; the film is strained by +1.1% and −2.7% in the plane and +0.7% along its normal", "values": {"valence_offset_eV": -1.59, "conduction_offset_eV": 1.38, "work_of_separation_J_per_m2": 0.38, "shortest_distance_across_A": 3.16, "interface_dipole_eV": 0.13, "alignment": "straddling (type I), with the lower conduction edge in GeTe and the higher valence edge in GeTe"}, "standard_errors": {}, "definitions": {"valence_offset_eV": "The film's valence edge less the substrate's.", "conduction_offset_eV": "The film's conduction edge less the substrate's.", "work_of_separation_J_per_m2": "The energy to part the interface into two relaxed slabs, with the film still strained.", "shortest_distance_across_A": "The shortest distance between an atom of the substrate and one of the film.", "interface_dipole_eV": "How far joining raises the film's levels against the substrate's, from where a common vacuum level puts them."}, "search": ["the learned potential PET-MAD, with D3's dispersion, relaxed 32 placings, and has a work of separation of 0.43 J/m² for this one", "GeTe ends, before relaxing and in one cell of its face, in GeTe, GeTe at 3.0 Å", "Sc₂O₂S ends, before relaxing and in one cell of its face, in O, Sc at 0.5 Å, S at 2.3 Å"], "other_endings": [], "bonding": "shortest distance across 3.16 Å (O–Ge, the film's atom first); contacts within 1.17 times their covalent radii and 0.7 Å of both atoms' shortest: Sc–Te 1.9 per nm² at 3.47 Å", "structure": {"cell_A": [[4.204, 4.204, 0.0], [-8.407, 4.204, 0.0], [0.0, 0.0, 56.0]], "symbols": "Ge Te Ge Te Ge Te Ge Te Ge Te Ge Te Ge Te Ge Te Ge Te Ge Te Ge Te Ge Te Ge Te Ge Te Ge Te Ge Te Ge Te Ge Te Ge Te Ge Te Ge Te Ge Te Ge Te Ge Te O Sc S Sc O O Sc S Sc O O Sc S Sc O O Sc S Sc O O Sc S Sc O O Sc S Sc O O Sc S Sc O O Sc S Sc O O Sc S Sc O O Sc S Sc O O Sc S Sc O O Sc S Sc O O Sc S Sc O O Sc S Sc O O Sc S Sc O", "substrate_atoms": 48, "positions_from_the_learned_potential_A": [[-2.1, 6.47, 7.68], [-4.2, 4.08, 7.51], [-4.21, 4.3, 10.34], [-2.1, 6.2, 10.46], [-2.1, 6.31, 13.48], [-4.2, 4.2, 13.48], [-4.2, 4.2, 16.46], [-2.1, 6.31, 16.46], [-2.1, 6.31, 19.43], [-4.2, 4.2, 19.43], [-4.2, 4.2, 22.4], [-2.1, 6.31, 22.4], [-2.16, 6.45, 25.49], [-4.22, 4.12, 25.47], [-4.16, 4.44, 28.23], [-2.13, 6.26, 28.27], [2.1, 2.27, 7.68], [-4.2, 8.29, 7.51], [-0.0, 0.09, 10.34], [-6.3, 6.2, 10.46], [2.1, 2.1, 13.48], [0.0, 0.0, 13.48], [0.0, 0.0, 16.46], [2.1, 2.1, 16.46], [2.1, 2.1, 19.43], [0.0, 0.0, 19.43], [0.0, 0.0, 22.4], [2.1, 2.1, 22.4], [2.12, 2.23, 25.44], [-4.23, 8.34, 25.35], [0.17, 0.41, 28.95], [2.16, 2.16, 28.34], [-2.1, 2.27, 7.68], [0.0, 4.08, 7.51], [-0.0, 4.3, 10.34], [-2.1, 2.0, 10.46], [-2.1, 2.1, 13.48], [0.0, 4.2, 13.48], [0.0, 4.2, 16.46], [-2.1, 2.1, 16.46], [-2.1, 2.1, 19.43], [0.0, 4.2, 19.43], [0.0, 4.2, 22.4], [-2.1, 2.1, 22.4], [-2.02, 2.16, 25.5], [-0.01, 4.15, 25.43], [0.04, 4.43, 28.2], [-2.09, 2.06, 28.32], [0.42, 0.87, 48.49], [-1.53, 1.44, 47.91], [3.22, 3.67, 46.12], [-1.53, 1.43, 44.32], [0.41, 0.86, 43.8], [-1.51, 1.46, 42.16], [0.44, 0.88, 41.63], [3.25, 3.69, 39.82], [0.44, 0.88, 38.02], [-1.51, 1.46, 37.49], [0.41, 0.86, 35.84], [-1.53, 1.43, 35.35], [3.23, 3.68, 33.48], [-1.61, 1.48, 31.75], [0.36, 0.8, 30.94], [-2.1, 3.39, 48.49], [-4.06, 3.96, 47.91], [-3.5, 1.99, 46.12], [-4.05, 3.95, 44.32], [-2.11, 3.38, 43.8], [-4.03, 3.98, 42.16], [-2.09, 3.4, 41.63], [-3.48, 2.01, 39.82], [-2.08, 3.4, 38.02], [-4.03, 3.98, 37.49], [-2.1, 3.38, 35.85], [-4.05, 3.96, 35.36], [-3.49, 1.98, 33.56], [-4.06, 3.95, 31.82], [-2.12, 3.43, 31.23], [1.26, 4.23, 48.49], [-0.69, 4.8, 47.91], [-0.14, 2.83, 46.12], [-0.69, 4.8, 44.32], [1.25, 4.22, 43.8], [-0.67, 4.82, 42.16], [1.28, 4.24, 41.63], [-0.12, 2.85, 39.82], [1.28, 4.24, 38.02], [-0.67, 4.82, 37.49], [1.26, 4.21, 35.84], [-0.68, 4.8, 35.36], [-0.12, 2.79, 33.49], [-0.7, 4.79, 31.81], [1.24, 4.25, 31.17], [-4.63, 5.91, 48.49], [1.83, 2.28, 47.91], [-6.02, 4.51, 46.12], [1.83, 2.27, 44.32], [-4.63, 5.9, 43.8], [1.85, 2.3, 42.16], [-4.61, 5.92, 41.63], [-6.0, 4.53, 39.82], [-4.61, 5.92, 38.02], [1.86, 2.3, 37.49], [-4.63, 5.91, 35.84], [1.83, 2.28, 35.34], [-6.06, 4.54, 33.5], [1.88, 2.32, 31.66], [-4.58, 5.89, 31.19], [-1.26, 6.75, 48.49], [-3.22, 7.32, 47.91], [-2.66, 5.35, 46.12], [-3.21, 7.32, 44.32], [-1.27, 6.74, 43.8], [-3.19, 7.34, 42.16], [-1.25, 6.76, 41.63], [-2.64, 5.37, 39.82], [-1.24, 6.76, 38.02], [-3.19, 7.34, 37.49], [-1.26, 6.75, 35.85], [-3.21, 7.32, 35.35], [-2.66, 5.35, 33.57], [-3.17, 7.24, 31.81], [-1.24, 6.74, 31.25]], "relaxed_positions_A": [[-2.1, 6.47, 7.68], [-4.2, 4.08, 7.51], [-4.21, 4.3, 10.34], [-2.1, 6.2, 10.46], [-2.1, 6.31, 13.48], [-4.2, 4.2, 13.48], [-4.2, 4.2, 16.46], [-2.1, 6.31, 16.46], [-2.1, 6.31, 19.43], [-4.2, 4.2, 19.43], [-4.2, 4.2, 22.4], [-2.1, 6.31, 22.4], [-1.97, 6.29, 25.54], [-4.26, 4.17, 25.47], [-4.0, 4.26, 28.24], [-2.16, 6.29, 28.33], [2.1, 2.27, 7.68], [-4.2, 8.29, 7.51], [-0.0, 0.09, 10.34], [-6.3, 6.2, 10.46], [2.1, 2.1, 13.48], [0.0, 0.0, 13.48], [0.0, 0.0, 16.46], [2.1, 2.1, 16.46], [2.1, 2.1, 19.43], [0.0, 0.0, 19.43], [0.0, 0.0, 22.4], [2.1, 2.1, 22.4], [2.25, 2.11, 25.5], [-4.25, 8.39, 25.44], [0.19, 0.07, 28.23], [2.06, 2.09, 28.36], [-2.1, 2.27, 7.68], [0.0, 4.08, 7.51], [-0.0, 4.3, 10.34], [-2.1, 2.0, 10.46], [-2.1, 2.1, 13.48], [0.0, 4.2, 13.48], [0.0, 4.2, 16.46], [-2.1, 2.1, 16.46], [-2.1, 2.1, 19.43], [0.0, 4.2, 19.43], [0.0, 4.2, 22.4], [-2.1, 2.1, 22.4], [-1.95, 2.09, 25.53], [-0.05, 4.17, 25.47], [0.24, 4.23, 28.26], [-2.14, 2.07, 28.35], [0.48, 0.9, 48.63], [-1.47, 1.47, 48.04], [3.29, 3.7, 46.25], [-1.47, 1.46, 44.45], [0.47, 0.89, 43.93], [-1.45, 1.49, 42.29], [0.5, 0.91, 41.76], [3.31, 3.72, 39.96], [0.5, 0.91, 38.16], [-1.44, 1.49, 37.63], [0.48, 0.89, 35.99], [-1.46, 1.47, 35.46], [3.28, 3.7, 33.65], [-1.47, 1.47, 31.85], [0.47, 0.87, 31.27], [-2.04, 3.42, 48.63], [-3.99, 3.99, 48.04], [-3.44, 2.02, 46.25], [-3.99, 3.99, 44.45], [-2.05, 3.41, 43.93], [-3.97, 4.01, 42.29], [-2.02, 3.43, 41.76], [-3.42, 2.04, 39.96], [-2.02, 3.43, 38.16], [-3.97, 4.01, 37.63], [-2.04, 3.41, 35.99], [-3.99, 3.99, 35.47], [-3.42, 2.02, 33.68], [-3.98, 3.99, 31.92], [-2.04, 3.45, 31.34], [1.32, 4.26, 48.63], [-0.63, 4.83, 48.04], [-0.08, 2.86, 46.25], [-0.63, 4.83, 44.45], [1.31, 4.25, 43.93], [-0.61, 4.85, 42.29], [1.34, 4.27, 41.76], [-0.05, 2.88, 39.96], [1.34, 4.27, 38.16], [-0.6, 4.85, 37.63], [1.32, 4.25, 35.99], [-0.62, 4.83, 35.47], [-0.06, 2.85, 33.65], [-0.63, 4.83, 31.91], [1.31, 4.26, 31.28], [-4.56, 5.94, 48.63], [1.89, 2.31, 48.04], [-5.96, 4.54, 46.25], [1.89, 2.3, 44.45], [-4.57, 5.93, 43.93], [1.92, 2.33, 42.29], [-4.55, 5.95, 41.76], [-5.94, 4.56, 39.96], [-4.54, 5.95, 38.16], [1.92, 2.33, 37.63], [-4.57, 5.94, 35.99], [1.9, 2.31, 35.46], [-5.96, 4.55, 33.67], [1.9, 2.29, 31.82], [-4.53, 5.93, 31.32], [-1.2, 6.78, 48.63], [-3.15, 7.35, 48.04], [-2.6, 5.38, 46.25], [-3.15, 7.35, 44.45], [-1.21, 6.77, 43.93], [-3.13, 7.37, 42.29], [-1.18, 6.79, 41.76], [-2.58, 5.4, 39.96], [-1.18, 6.79, 38.16], [-3.13, 7.37, 37.63], [-1.2, 6.78, 36.0], [-3.15, 7.35, 35.47], [-2.59, 5.39, 33.69], [-3.15, 7.34, 31.9], [-1.17, 6.79, 31.36]], "largest_force_eV_per_A": 0.036}, "run_times": ["structure search with the learned potential PET-MAD and D3 (123 atoms): 136 s on 16 vCPUs (Intel Xeon).", "r²SCAN+rVV10 potentials and edges of a bulk crystal in our DFT code, 2 runs (2 to 10 atoms): 3 to 7 s each on 16 vCPUs (AMD EPYC, Intel Xeon).", "HSE06 band edges of a bulk crystal in our DFT code, 2 runs (2 to 10 atoms): 5 to 10 s each on 16 vCPUs (AMD EPYC).", "r²SCAN+rVV10 relaxation of a slab in our DFT code, 3 runs (48 to 123 atoms): 41 to 1,006 s each on 16 vCPUs (Intel Xeon).", "r²SCAN+rVV10 single point of a slab in our DFT code, 3 runs (48 to 123 atoms): 90 to 299 s each on 16 vCPUs (Intel Xeon)."]}